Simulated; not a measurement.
{"property": "how strain changes a point defect's energies", "host": "zinc-blende ZnS", "formula": "ZnS", "defect": "Cl on a site of S", "symbol": "Cl_S", "method": "Plane-wave PAW DFT, in a supercell of 256 sites with one k-point away from Γ, Gaussian smearing of 0.01 eV and no symmetry, at 0 K and without vibrations, dispersion or spin–orbit coupling. Each charge starts from its own lowest site, structure and spin, which a search of many sites, rebonded shapes and random moves had found in r²SCAN and HSE06, without strain and with an older build. Other low shapes or spins were tried again here, and any that came lower was taken. HSE06 relaxed the atoms to 0.005 eV/Å without strain, and to 0.01 at each strain of the series. DD-r²SCAN and r²SCAN each moved the atoms again, without strain. Each method has its own lattice and elastic constants, and its cutoff's middle is 390 eV in HSE06, 450 eV in DD-r²SCAN and 450 eV in r²SCAN. DD-r²SCAN is a dielectric-dependent global hybrid on r²SCAN, whose 18.4% of exact exchange is the inverse of r²SCAN's optical permittivity. G₀W₀ gives only the slope of the host's gap, on r²SCAN's orbitals and lattice and among 6×6×6 k-points. Each relaxed cell was searched for lower electronic states. A strained one starts from the unstrained structure and magnetic order, so another form may come lower under strain. Dipoles come from the stress less the perfect supercell's, averaged over the defect's own symmetry. Charged formation energies have Kumagai and Oba's correction, with r²SCAN's static permittivity and its slope in the strain. Their dipoles take the band edge's own slope, in place of the program's estimated offset.", "known_error": "Against measurements, and as a share of their mean size, HSE06 missed the volumes of 12 dopants in Si, Ge, GaAs and diamond by 20% on average, the pressure shifts of 16 levels in Si, Ge, GaAs and InP by 19%, and the traceless dipoles of 6 defects in Si and diamond by 26%, with every clear sign right. Most of those levels' shifts are largely the band's own. No other host was checked, and so no oxide or nitride.", "definitions": "Strain and stress are positive in tension. The conventional cell's a lies along x and its b in the plane of x and y, and tensors are listed as xx, yy, zz, yz, xz and xy. The elastic dipole is minus the formation energy's slope in the strain, with the atoms' chemical potentials fixed. The relaxation volume is that energy's slope in the pressure, where 1 Å³ is 6.24 meV/GPa. It's the crystal's change of volume at a fixed number of sites. An atom's listed neighbours are only its nearest, and may leave out bonds that are over about a tenth longer. A charged defect's values depend on where its electrons go, and have the Fermi level tied to the valence band's top unless they name the conduction band. Where a strain splits either edge, dipoles and slopes take its mean, while the series takes the highest valence state and the lowest conduction one. Under biaxial strain the crystal is a film on the named plane with a free face, and under uniaxial stress a bar along the named direction with free sides, both by linear elasticity.", "notes": [], "host_crystal": {"space_group": "F-43m", "a_b_c_Å": {"HSE06": [5.425, 5.425, 5.425], "DD-r²SCAN": [5.393, 5.393, 5.393], "r²SCAN": [5.39, 5.39, 5.39]}, "volume_per_atom_Å3": {"HSE06": 19.96, "DD-r²SCAN": 19.61, "r²SCAN": 19.58}, "bulk_modulus_GPa": {"HSE06": 75, "DD-r²SCAN": 80, "r²SCAN": 79}, "elastic_constants_in_HSE06_GPa": {"C11": 103, "C12": 61, "C44": 48}, "band_gap_eV": {"HSE06": 3.28, "DD-r²SCAN": 3.93, "r²SCAN": 2.71}, "gap_under_pressure_meV_per_GPa": {"HSE06": 63.2, "DD-r²SCAN": 61.6, "r²SCAN": 58.5, "G₀W₀": 63.8}, "dipole_to_add_per_unit_charge_for_the_conduction_band_in_HSE06_eV": [4.7, 4.7, 4.7, 0.0, 0.0, 0.0]}, "states": [{"charge": 1, "net_spin_μB": 0, "structure_in_HSE06": {"point_group_within_0.04_Å": "-43m", "in_words": "One Cl has 4 Zn at 2.59 Å, and lies on a site of S, which in the perfect crystal has 4 neighbours at a mean 2.35 Å.", "nearest_atoms_Å": ["Cl 0.00 0.00 0.00", "Zn 1.50 -1.50 1.50", "Zn -1.49 -1.49 -1.49", "Zn 1.50 1.50 -1.50", "Zn -1.50 1.50 1.50"]}, "Bader_charges_and_volumes_in_HSE06": "Cl -0.68 e and 27.8 Å³; the perfect host's S -0.98 e and 26.7 Å³; the perfect host's Zn +0.98 e and 13.2 Å³", "elastic_dipole_eV": {"HSE06": [4.1, 4.1, 4.1, 0.0, 0.0, 0.0], "DD-r²SCAN": [4.1, 4.1, 4.1, 0.0, 0.0, 0.0], "r²SCAN": [4.2, 4.2, 4.2, 0.0, 0.0, 0.0]}, "relaxation_volume_Å3": {"HSE06": 8.8, "DD-r²SCAN": 8.2, "r²SCAN": 8.6}, "relaxation_volume_with_the_Fermi_level_at_the_conduction_band_Å3": {"HSE06": 18.9, "DD-r²SCAN": 18.1, "r²SCAN": 18.0}, "slopes_of_the_formation_energy": {"meV_per_%_of_biaxial_strain": {"(0 0 1)": {"HSE06": -34, "DD-r²SCAN": -33, "r²SCAN": -34}}, "meV_per_%_of_strain_under_uniaxial_stress": {"[1 1 0]": {"HSE06": -17, "DD-r²SCAN": -17, "r²SCAN": -17}}}}], "agreement_of_the_methods": "Each of the defect's volumes and slopes has 3 methods. Of the 4 that aren't close to zero, they agree on every sign, and their range is a median 4% of the largest size.", "series_in_HSE06": {"hydrostatic_pressure": {"volume_change_%": [-1.5, 0.0, 1.5], "pressure_GPa": [1.16, 0.0, -1.09], "band_gap_eV": [3.355, 3.284, 3.213], "charge_+1": {"change_in_formation_energy_meV": [62, 0, -62], "the_same_at_the_conduction_band_meV": [133, 0, -133], "mean_distance_from_Cl_to_its_4_nearest_Zn_Å": [2.57, 2.591, 2.611]}}, "biaxial_strain_on_(0 0 1)": {"strain_%": [-2.0, -1.0, 0.0, 1.0, 2.0], "stress_GPa": [-1.97, -0.95, 0.0, 0.9, 1.75], "volume_change_per_unit_strain": 0.82, "band_gap_eV": [3.3, 3.295, 3.284, 3.194, 3.108], "rise_of_the_valence_top_beyond_its_mean_slope_meV": [58, 27, 0, 50, 95], "what_spin–orbit_coupling_would_add_to_that_rise_meV": [-1, -1, 0, -14, -19], "charge_+1": {"change_in_formation_energy_meV": [118, 60, 0, 14, 20], "the_same_at_the_conduction_band_meV": [134, 71, 0, -76, -156], "mean_distance_from_Cl_to_its_4_nearest_Zn_Å": [2.569, 2.579, 2.591, 2.601, 2.613]}}, "uniaxial_stress_along_[1 1 0]": {"strain_%": [-1.0, 0.0, 1.0], "stress_GPa": [-0.96, 0.0, 0.93], "volume_change_per_unit_strain": 0.42, "band_gap_eV": [3.26, 3.284, 3.237], "rise_of_the_valence_top_beyond_its_mean_slope_meV": [42, 0, 25], "what_spin–orbit_coupling_would_add_to_that_rise_meV": [-13, 0, -5], "charge_+1": {"change_in_formation_energy_meV": [58, 0, 7], "the_same_at_the_conduction_band_meV": [34, 0, -40], "mean_distance_from_Cl_to_its_4_nearest_Zn_Å": [2.585, 2.591, 2.596]}}}, "run_times": ["r²SCAN relaxation and search for lower states of the perfect supercell, in the DFT code (256 atoms): 191 s on 32 vCPUs (AMD EPYC).", "r²SCAN relaxation, in the DFT code, 2 runs (256 atoms): 118 to 186 s each on 16 vCPUs (Intel Xeon).", "HSE06 relaxation and search for lower states of the perfect supercell, in the DFT code (256 atoms): 50 s on one H200.", "HSE06 relaxation and search for lower states, in the DFT code (256 atoms): 55 s on one H100.", "HSE06 relaxations and searches for lower states under strain of the perfect supercell, in the DFT code, 3 runs (256 atoms): 87 to 178 s each on one H200.", "HSE06 relaxations and searches for lower states under strain, in the DFT code (256 atoms): 394 s on one H100.", "DD-r²SCAN relaxation and search for lower states of the perfect supercell, in the DFT code (256 atoms): 86 s on one H200.", "DD-r²SCAN relaxation and search for lower states, in the DFT code (256 atoms): 85 s on one H100.", "r²SCAN relaxation and search for lower states, in the DFT code (256 atoms): 464 s on 32 vCPUs (Intel Xeon)."]}